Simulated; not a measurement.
{"material": "amorphous Si₉₅Sc₅ oxynitride with 23% N", "family": "silicate, aluminate and oxynitride glasses", "design": {"Al": 0, "Mg": 0, "Sr": 0, "La": 0, "Y": 0, "Sc": 5, "Ta": 0, "Ti": 0, "nitrogen": 23}, "nominal_atomic_percent": {"Si": 34.28, "Sc": 1.8, "O": 49.22, "N": 14.7}, "method": "One small cell of this glass, which a learned potential quenched from the melt. r²SCAN in the DFT code relaxed the atoms without spin, in a cell whose volume the potential had set, and HSE06 was run on the result. A gap lies between a cell's highest filled and lowest empty levels at Γ, so tail and defect states count. The formation energy is from the elements' crystals and O₂ and N₂ molecules, with no correction. The quench is many orders of magnitude faster than any real melt's, and the glass has no hydrogen or pores, so a deposited film may be denser or lighter. This composition may crystallise, unmix or lose nitrogen when it is really melted.", "check_against_measurements": "None of these values has been checked against measurements.", "atoms_in_the_cell": {"N": 11, "O": 39, "Sc": 1, "Si": 27}, "shows_crystalline_order": false, "formation_energy_ev_per_atom": -2.435, "r2scan_gap_ev": 2.318, "hse06_gap_ev": 3.557, "relaxation": {"converged": true, "steps": 5, "energy_change_ev": -0.088, "largest_force_left_ev_per_angstrom": 0.051}, "structure_from_the_learned_potential": {"cubic_cell_side_angstrom": 10.144, "positions_angstrom": {"N": [[0.633, 6.566, 0.553], [1.824, 0.016, 1.512], [6.935, 5.805, 2.885], [9.956, 7.61, 5.441], [0.598, 9.992, 4.077], [3.332, 9.229, 3.713], [8.377, 6.555, 0.706], [1.488, 7.646, 2.83], [4.748, 6.703, 4.649], [9.334, 9.245, 0.766], [1.314, 2.458, 4.587]], "O": [[3.884, 0.04, 8.351], [4.281, 2.721, 7.899], [8.396, 8.829, 3.336], [6.823, 4.629, 5.077], [9.846, 1.519, 2.202], [6.676, 8.322, 1.508], [8.813, 4.421, 6.77], [9.912, 5.774, 3.19], [4.075, 1.715, 4.325], [3.906, 8.745, 6.28], [3.832, 5.016, 6.567], [8.128, 9.842, 5.767], [0.721, 5.966, 7.416], [3.996, 5.081, 9.127], [1.644, 8.565, 7.441], [0.239, 1.694, 10.019], [5.587, 6.172, 0.58], [6.193, 4.457, 7.619], [2.606, 2.545, 2.299], [9.384, 4.045, 1.426], [3.512, 4.206, 4.15], [6.433, 2.986, 1.909], [7.954, 2.497, 10.009], [2.233, 0.889, 6.683], [3.012, 5.52, 1.525], [5.606, 9.529, 4.295], [9.825, 1.452, 6.665], [7.285, 7.365, 5.198], [3.22, 7.501, 0.292], [9.53, 7.862, 8.467], [1.989, 6.137, 4.962], [7.299, 0.621, 1.662], [7.278, 2.303, 6.398], [4.455, 0.723, 1.954], [3.126, 1.828, 10.041], [8.792, 1.96, 4.367], [5.683, 1.44, 9.78], [9.898, 4.102, 9.092], [1.243, 3.443, 7.069]], "Sc": [[7.635, 3.845, 3.098]], "Si": [[0.24, 0.498, 1.011], [3.5, 5.535, 5.072], [3.002, 1.266, 1.38], [1.165, 2.028, 6.271], [9.448, 3.037, 0.047], [9.53, 7.672, 10.104], [0.157, 1.396, 3.766], [2.868, 2.763, 3.887], [4.474, 0.336, 3.542], [6.839, 6.698, 1.455], [7.928, 9.304, 1.852], [7.281, 3.944, 6.538], [2.875, 9.621, 7.192], [8.496, 8.466, 4.926], [4.555, 4.318, 7.813], [0.108, 4.493, 7.571], [0.388, 7.541, 7.158], [6.425, 6.211, 4.433], [0.737, 6.793, 4.136], [9.642, 5.694, 1.527], [6.75, 1.869, 0.779], [4.024, 6.024, 0.296], [8.44, 1.283, 5.846], [4.405, 8.419, 4.776], [2.077, 6.913, 1.373], [4.283, 1.493, 8.966], [1.748, 9.32, 3.1]]}}, "structure_relaxed_by_dft": {"cubic_cell_side_angstrom": 10.144, "positions_angstrom": {"N": [[0.631, 6.566, 0.548], [1.824, 0.009, 1.505], [6.932, 5.795, 2.886], [9.96, 7.613, 5.44], [0.609, 10.009, 4.071], [3.322, 9.239, 3.731], [8.371, 6.546, 0.708], [1.506, 7.632, 2.825], [4.76, 6.709, 4.652], [9.332, 9.226, 0.778], [1.296, 2.473, 4.589]], "O": [[3.865, 0.047, 8.349], [4.286, 2.718, 7.898], [8.387, 8.83, 3.336], [6.847, 4.655, 5.1], [9.838, 1.519, 2.187], [6.663, 8.298, 1.518], [8.826, 4.418, 6.804], [9.919, 5.771, 3.186], [4.037, 1.719, 4.344], [3.901, 8.749, 6.281], [3.835, 5.014, 6.563], [8.131, 9.848, 5.777], [0.746, 5.968, 7.438], [3.977, 5.071, 9.126], [1.646, 8.57, 7.44], [0.263, 1.69, 10.018], [5.581, 6.144, 0.575], [6.195, 4.451, 7.63], [2.577, 2.541, 2.302], [9.354, 4.043, 1.438], [3.515, 4.219, 4.138], [6.465, 2.983, 1.884], [7.964, 2.483, 9.986], [2.226, 0.891, 6.654], [3.004, 5.507, 1.513], [5.594, 9.564, 4.323], [9.814, 1.477, 6.654], [7.304, 7.37, 5.193], [3.219, 7.49, 0.285], [9.533, 7.87, 8.458], [1.992, 6.133, 4.965], [7.293, 0.605, 1.65], [7.283, 2.316, 6.388], [4.448, 0.743, 1.98], [3.147, 1.853, 10.055], [8.776, 1.946, 4.344], [5.688, 1.436, 9.766], [9.917, 4.114, 9.122], [1.251, 3.434, 7.092]], "Sc": [[7.64, 3.852, 3.081]], "Si": [[0.243, 0.486, 1.01], [3.506, 5.536, 5.068], [3.0, 1.262, 1.386], [1.157, 2.033, 6.264], [9.459, 3.021, 0.057], [9.522, 7.661, 10.098], [0.151, 1.398, 3.754], [2.848, 2.771, 3.882], [4.452, 0.346, 3.562], [6.831, 6.681, 1.435], [7.917, 9.279, 1.846], [7.294, 3.951, 6.558], [2.871, 9.632, 7.173], [8.498, 8.487, 4.92], [4.559, 4.317, 7.82], [0.126, 4.49, 7.594], [0.399, 7.541, 7.161], [6.443, 6.212, 4.445], [0.742, 6.801, 4.132], [9.641, 5.701, 1.519], [6.766, 1.85, 0.755], [4.016, 6.017, 0.295], [8.438, 1.296, 5.83], [4.402, 8.43, 4.776], [2.083, 6.902, 1.363], [4.277, 1.493, 8.966], [1.746, 9.308, 3.106]]}}, "run_times": ["a learned potential's quench at 7 K/ps in LAMMPS, 4 melts to a run, 4 runs (399 to 402 atoms): 4,401 to 5,748 s each on 4 vCPUs (AMD EPYC).", "a learned potential's quench of 6 small cells in LAMMPS (80 atoms): 212 s on 4 vCPUs (AMD EPYC).", "r²SCAN relaxation, 6 runs (78 to 80 atoms): 26 to 52 s each on 16 vCPUs (Intel Xeon).", "r²SCAN single point, 6 runs (78 to 80 atoms): 6 to 13 s each on 16 vCPUs (Intel Xeon).", "HSE06 single point, 6 runs (78 to 80 atoms): 13 to 38 s each on 16 vCPUs (Intel Xeon)."]}